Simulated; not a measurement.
{"material": "amorphous Si₉₀Ti₁₀ oxynitride with 6% N", "family": "silicate, aluminate and oxynitride glasses", "design": {"Al": 0, "Mg": 0, "Sr": 0, "La": 0, "Y": 0, "Sc": 0, "Ta": 0, "Ti": 10, "nitrogen": 6}, "nominal_atomic_percent": {"Si": 30.59, "Ti": 3.4, "O": 62.05, "N": 3.96}, "method": "One small cell of this glass, which a learned potential quenched from the melt. r²SCAN in the DFT code relaxed the atoms without spin, in a cell whose volume the potential had set, and HSE06 was run on the result. A gap lies between a cell's highest filled and lowest empty levels at Γ, so tail and defect states count. The formation energy is from the elements' crystals and O₂ and N₂ molecules, with no correction. The quench is many orders of magnitude faster than any real melt's, and the glass has no hydrogen or pores, so a deposited film may be denser or lighter. This composition may crystallise, unmix or lose nitrogen when it is really melted.", "check_against_measurements": "None of these values has been checked against measurements.", "atoms_in_the_cell": {"N": 2, "O": 51, "Si": 24, "Ti": 3}, "shows_crystalline_order": false, "formation_energy_ev_per_atom": -2.877, "r2scan_gap_ev": 3.43, "hse06_gap_ev": 4.664, "relaxation": {"converged": true, "steps": 7, "energy_change_ev": -0.111, "largest_force_left_ev_per_angstrom": 0.027}, "structure_from_the_learned_potential": {"cubic_cell_side_angstrom": 10.593, "positions_angstrom": {"N": [[7.924, 3.166, 1.878], [5.134, 0.486, 3.785]], "O": [[6.337, 10.304, 5.953], [2.89, 2.415, 1.902], [5.57, 9.206, 1.461], [2.998, 3.755, 10.153], [6.246, 1.28, 1.204], [1.301, 8.175, 9.132], [3.664, 9.046, 4.812], [9.898, 2.299, 3.806], [5.53, 6.602, 6.564], [2.329, 4.361, 7.523], [7.286, 7.187, 4.728], [5.213, 0.499, 8.136], [0.553, 5.801, 5.82], [4.655, 6.708, 4.121], [5.043, 3.719, 1.385], [2.906, 9.892, 8.181], [9.412, 7.75, 9.121], [2.383, 0.502, 3.636], [8.773, 9.207, 5.766], [6.736, 3.496, 10.082], [3.3, 10.532, 1.241], [4.762, 3.804, 8.29], [3.653, 8.481, 10.354], [10.185, 9.908, 10.399], [7.132, 4.198, 7.535], [0.415, 5.528, 3.15], [6.282, 4.778, 4.98], [0.184, 3.838, 1.241], [7.506, 1.246, 3.875], [8.502, 3.523, 5.524], [1.949, 7.247, 4.306], [9.834, 7.577, 4.172], [9.641, 1.92, 10.293], [6.149, 2.336, 5.838], [8.976, 0.663, 1.873], [9.483, 1.129, 6.154], [10.586, 5.066, 8.228], [8.824, 5.176, 10.274], [3.354, 8.114, 2.327], [3.702, 7.333, 8.161], [10.403, 9.848, 7.742], [3.532, 0.735, 6.031], [0.876, 0.855, 1.435], [5.924, 6.013, 9.075], [0.415, 3.245, 6.156], [0.671, 6.278, 0.528], [6.062, 8.596, 8.133], [7.73, 9.267, 3.274], [2.616, 4.959, 1.788], [2.961, 1.907, 8.301], [7.894, 10.505, 7.932]], "Si": [[8.402, 8.339, 4.437], [10.087, 0.675, 0.652], [10.464, 8.99, 9.103], [3.411, 7.74, 3.895], [3.658, 0.054, 4.554], [5.948, 6.364, 5.048], [9.134, 10.325, 6.862], [5.321, 7.145, 8.041], [2.886, 8.482, 8.952], [3.651, 0.617, 7.644], [6.415, 2.891, 1.022], [0.834, 4.629, 6.91], [8.618, 1.934, 2.866], [6.987, 3.732, 5.991], [3.424, 3.711, 1.136], [6.367, 10.094, 7.58], [3.219, 3.483, 8.563], [3.976, 9.074, 1.202], [6.164, 4.401, 8.815], [9.767, 2.536, 5.426], [0.495, 6.563, 4.383], [2.339, 0.928, 2.062], [0.996, 5.18, 1.688], [6.258, 0.996, 4.946]], "Ti": [[6.46, 10.446, 2.438], [9.174, 3.56, 0.443], [10.17, 6.167, 9.624]]}}, "structure_relaxed_by_dft": {"cubic_cell_side_angstrom": 10.593, "positions_angstrom": {"N": [[7.917, 3.183, 1.87], [5.165, 0.483, 3.794]], "O": [[6.394, 10.341, 5.964], [2.938, 2.385, 1.912], [5.519, 9.229, 1.575], [2.921, 3.681, 10.144], [6.22, 1.3, 1.216], [1.333, 8.25, 9.208], [3.71, 9.024, 4.766], [9.889, 2.315, 3.832], [5.445, 6.557, 6.544], [2.354, 4.335, 7.505], [7.269, 7.225, 4.802], [5.244, 0.511, 8.136], [0.584, 5.738, 5.775], [4.672, 6.696, 4.067], [5.026, 3.746, 1.314], [2.966, 9.863, 8.133], [9.453, 7.783, 9.11], [2.406, 0.467, 3.624], [8.801, 9.202, 5.807], [6.782, 3.513, 10.09], [3.222, 10.499, 1.189], [4.762, 3.77, 8.358], [3.76, 8.484, 10.33], [10.178, 9.925, 10.443], [7.11, 4.219, 7.538], [0.409, 5.567, 3.102], [6.303, 4.791, 4.957], [0.115, 3.852, 1.237], [7.506, 1.279, 3.878], [8.516, 3.569, 5.544], [1.96, 7.244, 4.317], [9.828, 7.555, 4.209], [9.616, 1.938, 10.306], [6.167, 2.36, 5.842], [8.96, 0.678, 1.9], [9.397, 1.145, 6.181], [0.036, 5.085, 8.205], [8.821, 5.203, 10.222], [3.294, 8.081, 2.295], [3.662, 7.289, 8.175], [10.426, 9.91, 7.785], [3.597, 0.713, 6.003], [0.852, 0.919, 1.463], [5.909, 6.018, 9.061], [0.42, 3.196, 6.197], [0.68, 6.251, 0.464], [6.009, 8.581, 8.066], [7.742, 9.267, 3.316], [2.583, 4.924, 1.761], [2.961, 1.878, 8.26], [7.903, 10.442, 7.991]], "Si": [[8.407, 8.343, 4.478], [10.065, 0.708, 0.673], [10.484, 9.028, 9.137], [3.42, 7.714, 3.865], [3.686, 0.026, 4.531], [5.932, 6.366, 5.037], [9.132, 10.325, 6.906], [5.279, 7.123, 8.016], [2.917, 8.487, 8.962], [3.696, 0.605, 7.62], [6.404, 2.898, 1.02], [0.856, 4.603, 6.9], [8.615, 1.96, 2.881], [6.989, 3.759, 5.99], [3.406, 3.687, 1.11], [6.379, 10.085, 7.58], [3.207, 3.446, 8.563], [3.949, 9.067, 1.206], [6.16, 4.409, 8.831], [9.748, 2.54, 5.452], [0.507, 6.554, 4.372], [2.331, 0.921, 2.062], [0.975, 5.183, 1.65], [6.277, 1.018, 4.956]], "Ti": [[6.487, 10.447, 2.454], [9.129, 3.584, 0.415], [10.165, 6.174, 9.59]]}}, "run_times": ["a learned potential's quench at 7 K/ps in LAMMPS, 4 melts to a run, 4 runs (400 atoms): 3,668 to 4,040 s each on 4 vCPUs (AMD EPYC).", "a learned potential's quench of 6 small cells in LAMMPS (82 atoms): 264 s on 4 vCPUs (AMD EPYC).", "r²SCAN relaxation, 6 runs (77 to 82 atoms): 45 to 105 s each on 16 vCPUs (Intel Xeon).", "r²SCAN single point, 6 runs (77 to 82 atoms): 7 to 10 s each on 16 vCPUs (AMD EPYC, Intel Xeon).", "HSE06 single point, 6 runs (77 to 82 atoms): 18 to 35 s each on 16 vCPUs (Intel Xeon)."]}